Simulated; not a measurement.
{"property": "segregation of a dopant, solute or vacancy to a planar fault", "host": "Au", "host_structure": "fcc", "fault": "top of the slip by 1/6[1 1 -2] on (1 1 1)", "guest": "Ru on a site of Au", "series": ["Guests on sites of Au at the top of the slip by 1/6[1 1 -2] on (1 1 1) in fcc Au"], "definition": "A segregation energy is that of the cell with the guest at a site, less that with it at the reference, 10.8 Å from the fault's middle. A negative one means that the fault binds the guest. The crystal has slipped by 0.55 of the vector, where its energy is highest, so a negative one lowers the barrier to slip.", "method": "r²SCAN, with plane waves and PAW, in a fixed periodic cell of 108 sites, in which the faults lie 22 Å apart and the guest 10.1 Å from its images. The learned potential PET-MAD, which knows no charge, relaxed 15 starts, with the guest or its neighbours pushed off each site. r²SCAN relaxed every atom, from each ideal site, keeping each start's symmetry, with each atomic plane's centre held sideways. The plane waves faded out smoothly about a cutoff of 450 eV, with Gaussian smearing of 0.2 eV, and energies are taken to zero width. It was relaxed on 4×4×1 k-points, and its energy is on 6×6×2. The DFT code's search for lower electronic states ran on each final structure, on the coarser mesh, and included magnetic ones. PBEsol and RPBE repeated the main sites as single points on r²SCAN's structures, at 360 and 360 eV. The structures were scaled by 0.990 for PBEsol and 1.018 for RPBE, which brings the pure host to that functional's own volume. There is no spin–orbit coupling, and no vibration or temperature. Neighbours are listed out to 3.56 Å, or to 1.22 times the nearest one's distance if that is more.", "known_errors": "These segregation energies haven't been checked against measurements. Wider or longer cells, or denser k-meshes, moved the energies of ten substitutional solutes in nonmagnetic elemental metals by 0.005 eV (5%) on average, and at most by 0.02. Larger cells weren't tried in compounds. A search with three times the starts and no symmetry changed one of 13 cases drawn at random, none of them an interstitial, by over 0.01 eV. That was Ni in TiN, by 0.06, which can leave its site in several directions. A metal's expansion is an estimate, corrected by the finer mesh's stress and a guessed stiffness, and can differ by 0.05 Å from its relaxed structure's.", "doubts": ["Some of these results are doubtful; see the notes after them."], "segregation_energy_on_the_site_nearest_the_fault's_middle_eV": {"r2SCAN": 0.107, "PBEsol": 0.178, "RPBE": 0.115}, "agreement": "The methods agree on the sign. They span 0.071, or 53% of their mean size.", "lowest_site_near_the_fault": {"height_ang": -6.0, "segregation_energy_eV": {"r2SCAN": 0.01, "PBEsol": 0.014, "RPBE": 0.009}}, "sites": [{"height_ang": -1.23, "segregation_energy_eV": {"r2SCAN": 0.107, "PBEsol": 0.178, "RPBE": 0.115}, "r2SCAN": {"without_the_guest": {"neighbours_ang": "2 Au at 2.857, 6 Au at 2.916, 3 Au at 2.924, 1 Au at 3.462", "bader_charge_e": 0.0}, "neighbours_ang": "2 Au at 2.815, 2 Au at 2.861, 2 Au at 2.885, 5 Au at 2.893, 1 Au at 3.481", "move_off_the_site_ang": 0.02, "bader_charge_e": 0.47, "moment_muB": 1.89, "segregation_on_the_coarser_mesh_eV": 0.079}}, {"height_ang": -3.62, "segregation_energy_eV": {"r2SCAN": 0.032, "PBEsol": 0.059, "RPBE": 0.038}, "r2SCAN": {"without_the_guest": {"neighbours_ang": "9 Au at 2.916, 3 Au at 2.924", "bader_charge_e": 0.0}, "neighbours_ang": "3 Au at 2.879, 7 Au at 2.886, 2 Au at 2.890", "move_off_the_site_ang": 0.0, "bader_charge_e": 0.47, "moment_muB": 1.86, "segregation_on_the_coarser_mesh_eV": 0.02}}, {"height_ang": -6.0, "segregation_energy_eV": {"r2SCAN": 0.01, "PBEsol": 0.014, "RPBE": 0.009}, "r2SCAN": {"without_the_guest": {"neighbours_ang": "12 Au at 2.916", "bader_charge_e": 0.0}, "neighbours_ang": "6 Au at 2.881, 6 Au at 2.886", "move_off_the_site_ang": 0.0, "bader_charge_e": 0.46, "moment_muB": 1.84, "segregation_on_the_coarser_mesh_eV": 0.01}}, {"height_ang": -8.38, "segregation_energy_eV": {"r2SCAN": 0.003}, "r2SCAN": {"without_the_guest": {"neighbours_ang": "12 Au at 2.916", "bader_charge_e": 0.0}, "neighbours_ang": "6 Au at 2.880, 6 Au at 2.886", "move_off_the_site_ang": 0.0, "bader_charge_e": 0.46, "moment_muB": 1.83, "segregation_on_the_coarser_mesh_eV": 0.0}}, {"height_ang": -10.76, "role": "the reference", "stands_at_eV": 0.0, "r2SCAN": {"without_the_guest": {"neighbours_ang": "12 Au at 2.917", "bader_charge_e": 0.0}, "neighbours_ang": "6 Au at 2.881, 6 Au at 2.886", "move_off_the_site_ang": 0.0, "bader_charge_e": 0.46, "moment_muB": 1.83}}], "change_in_the_fault's_energy_for_each_percent_of_those_sites_mJ_per_m2": {"about": "It's an estimate for dilute guests spread at random, with no segregation. One part sums the energies on the 6 atomic planes of Au nearest the fault, and is uncertain by about 0.7, from the reference alone. The other is from the fault's own stress, as each per cent changes the lattice by −0.047%, taken as alike along all axes.", "r2SCAN": 5.3, "its_parts": {"from_the_sites": 6.5, "from_the_lattice": -1.2}}, "relaxation_volume_at_the_reference_from_the_cell's_pressure_r2SCAN_ang3": -2.5, "clean_fault_r2SCAN": {"energy_mJ_per_m2": 76.1, "expansion_along_the_normal_ang": 0.09, "volume_for_each_site_ang3": 17.62}, "perfect_crystal_r2SCAN": {"space_group": "Fm-3m (225)", "unstrained_cell_to_which_the_indices_refer": {"a_ang": 4.124, "b_ang": 4.124, "c_ang": 4.124, "alpha": 90.0, "beta": 90.0, "gamma": 90.0}, "bulk_modulus_at_fixed_shape_and_sites_GPa": 154}, "structures_r2SCAN": {"about": "The atoms are those nearest the guest, in Å from it, with z along the fault's normal.", "cell_ang": [[8.749, -5.051, 0.0], [0.0, 10.103, 0.0], [0.802, 0.463, 21.524]], "at_a_height_of_-1.23_ang": ["Ru 0.000 0.000 0.000", "Au 0.770 -1.221 2.416", "Au -0.673 1.277 2.416", "Au 1.417 2.486 0.007", "Au 2.861 -0.016 0.007", "Au 1.424 -0.845 -2.363", "Au -0.020 1.656 -2.363", "Au 1.422 -2.518 -0.006", "Au -1.470 2.491 -0.006", "Au -1.455 -0.840 -2.355", "Au -1.450 -2.504 0.007", "Au -2.894 -0.004 0.007", "Au -2.134 -1.232 2.458", "Au 2.242 1.294 2.453", "Au 2.911 1.681 -2.393", "Au -0.020 -3.396 -2.393", "Au -2.951 1.680 -2.393", "Au -0.673 -3.761 2.455", "Au -3.594 1.298 2.455", "Au 3.700 -1.233 2.455", "Au 0.782 3.820 2.455", "Au -0.672 -0.388 4.836", "Au 2.242 -3.754 2.444", "Au -2.129 3.819 2.444", "Au 4.354 2.514 0.005", "Au -0.025 5.036 0.001", "Au 4.349 -2.540 0.001", "Au 1.439 0.831 -4.759", "Au 2.889 -3.380 -2.386", "Au -1.482 4.192 -2.386"], "at_the_reference": ["Ru 0.000 0.000 0.000", "Au 1.440 0.832 2.351", "Au -1.440 -0.832 -2.351", "Au 0.000 -1.664 2.352", "Au 1.441 -0.832 -2.352", "Au -1.441 0.832 2.352", "Au 0.000 1.664 -2.352", "Au 1.442 -2.498 0.000", "Au -1.442 2.498 0.000", "Au 1.443 2.499 0.000", "Au 2.886 0.000 0.000", "Au -1.443 -2.499 0.000", "Au -2.886 0.000 0.000", "Au 0.000 -3.388 -2.387", "Au 2.934 -1.694 2.387", "Au -2.934 1.694 -2.387", "Au 0.000 3.388 2.387", "Au 2.934 1.694 -2.390", "Au -2.934 -1.694 2.390", "Au 2.905 3.366 2.376", "Au -4.367 -0.833 -2.376", "Au 4.367 0.833 2.376", "Au -2.905 -3.366 -2.376", "Au 1.462 -4.199 2.375", "Au 2.905 -3.366 -2.375", "Au -2.905 3.366 2.375", "Au -1.462 4.199 -2.375", "Au 1.458 0.842 -4.752", "Au -1.458 -0.842 4.752", "Au 1.459 -0.843 4.752"]}, "notes_on_the_results": {"doubts": ["In PBEsol the largest moments at the main sites are 0, 0.38, 0 and 0 μB, unlike r²SCAN's, so its energies are of another magnetic state."]}, "run_times": ["r²SCAN relaxation of the perfect crystal, in the DFT code (1 atoms): 12 s on 8 vCPUs (AMD EPYC).", "r²SCAN single points of the perfect crystal, in the DFT code (9 atoms): 137 s on 8 vCPUs (AMD EPYC).", "r²SCAN relaxations and single points along a slip, in the DFT code, 2 runs (9 atoms): 99 to 1,285 s each on 16 vCPUs (AMD EPYC).", "a search of a guest's sites and forms on the learned potential PET-MAD (108 atoms): 51 s on 16 vCPUs (AMD EPYC).", "r²SCAN runs of the wide cell without a guest, in the DFT code, 2 runs (108 atoms): 180 to 742 s each on 16 vCPUs (AMD EPYC, Intel Xeon 6975P-C).", "r²SCAN relaxation and single point of a guest at one site, in the DFT code, 5 runs (108 atoms): 6,171 to 9,722 s each on 16 vCPUs (AMD EPYC 9755, Intel Xeon).", "PBEsol search for the perfect crystal's volume, in the DFT code (1 atoms): 5 s on 8 vCPUs (AMD EPYC).", "PBEsol single points on r²SCAN's structures, in the DFT code, 3 runs (108 atoms): 869 to 1,300 s each on 16 vCPUs (AMD EPYC, Intel Xeon, Intel Xeon 6975P-C).", "PBEsol single points on r²SCAN's structures, in the DFT code (108 atoms): 37 s on one H100.", "RPBE search for the perfect crystal's volume, in the DFT code (1 atoms): 5 s on 8 vCPUs (AMD EPYC).", "RPBE single points on r²SCAN's structures, in the DFT code, 4 runs (108 atoms): 512 to 1,322 s each on 16 vCPUs (Intel Xeon, Intel Xeon 6975P-C, Intel Xeon Platinum 8488C)."]}